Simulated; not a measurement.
{"property": "segregation of a dopant, solute or vacancy to a planar fault", "host": "GaP", "host_structure": "zinc-blende", "fault": "coherent twin boundary on (1 1 1)", "guest": "Mg on a site of Ga, at a charge of −1", "series": ["Guests on sites of Ga at the coherent twin boundary on (1 1 1) in zinc-blende GaP"], "definition": "A segregation energy is that of the cell with the guest at a site, less that with it at the reference, 8.3 Å from the fault's middle. A negative one means that the fault binds the guest. The twin is a rotated one, which keeps the crystal's polarity. The cell has a uniform background of opposite charge, and no free carriers. The record is for this charge alone, which needn't be the stable one. The fault is polar: in r²SCAN an electron's potential energy steps by −0.003 eV across it, as the height rises towards the cation face. So a negative guest lies 0.003 eV higher anywhere below the fault, until free carriers screen the step. Its energies are shifted to count from the crystal on the other side, with the repeated cell's own field taken out. Every method takes r²SCAN's step, so they agree more than they otherwise would. ", "method": "r²SCAN in VASP 6.6.1, with plane waves and PAW, in a fixed periodic cell of 288 sites, in which the faults lie 19 Å apart and the guest 13.4 Å from its images. The learned potential PET-MAD, which knows no charge, relaxed 24 starts, with the guest or its neighbours pushed off each site. r²SCAN relaxed every atom, from each ideal site, shaken and without symmetry. It took the PAW files P, Ga and Mg, and our own optimiser moved the atoms. Any Bader charges are critic2's, on VASP's grid, and any moments are within the PAW spheres. The plane waves had a cutoff of 350 eV, with Gaussian smearing of 0.01 eV, and energies are taken to zero width. The k-mesh was 2×2×1, shifted off Γ. Each final structure was run with and without spin, unless it had closed shells and a gap of over 0.4 eV, and the lower state kept. HSE06 and PBEsol repeated the main sites as single points on r²SCAN's structures, at 350 and 350 eV. The structures were scaled by 1.001 for PBEsol, which brings the pure host to that functional's own volume. HSE06 began from r²SCAN's spin, at the one k-point (¼, ¼, ¼) and with a coarser grid for the orbitals, and its energies add r²SCAN's change from those to its own mesh and grid. There is no spin–orbit coupling, and no vibration or temperature. Neighbours are listed out to 2.89 Å, or to 1.22 times the nearest one's distance if that is more. The clean fault's and the perfect crystal's values are from smaller cells, with their own meshes and cutoffs. VASP's warning BRMIX is harmless where it comes from starting a charged cell with neutral atoms' densities.", "known_errors": "No segregation energy has been checked against a measurement. Wider or longer cells moved ten guests' energies by 0.003 eV (3%) on average, and at most by 0.019. A search with about three times the starts, and harder shakes, changed one of 32 cases drawn at random by over 0.01 eV: an interstitial H, by 0.08. None of those guests had a lone pair. Any checks and tests that are quoted were made in another program, our DFT code, on like cells. On 33 cases in semiconductors, the two programs' segregation energies differed on average by 0.005 eV (2%) in r²SCAN and 0.004 (2%) in HSE06, and at most by 0.04 of 1.5 eV.", "segregation_energy_on_the_site_nearest_the_fault's_middle_eV": {"r2SCAN": -0.023, "HSE06": -0.023, "PBEsol": -0.019}, "agreement": "The methods agree on the sign. They span 0.004, or 18% of their mean size.", "sites": [{"height_ang": -1.19, "segregation_energy_eV": {"r2SCAN": -0.023, "HSE06": -0.023, "PBEsol": -0.019}, "r2SCAN": {"without_the_guest": {"stacking": "hexagonal", "neighbours_ang": "3 P at 2.369, 1 P at 2.378"}, "neighbours_ang": "3 P at 2.465, 1 P at 2.472", "move_off_the_site_ang": 0.01, "bader_charge_e": 1.6, "gap_on_a_mesh_that_misses_the_band_edges_eV": 1.76}}, {"height_ang": 1.98, "segregation_energy_eV": {"r2SCAN": -0.019, "HSE06": -0.019, "PBEsol": -0.016}, "r2SCAN": {"without_the_guest": {"stacking": "cubic", "neighbours_ang": "4 P at 2.368"}, "neighbours_ang": "3 P at 2.466, 1 P at 2.470", "move_off_the_site_ang": 0.02, "bader_charge_e": 1.6, "gap_on_a_mesh_that_misses_the_band_edges_eV": 1.76}}, {"height_ang": -4.35, "segregation_energy_eV": {"r2SCAN": 0.003}, "r2SCAN": {"without_the_guest": {"stacking": "cubic", "neighbours_ang": "4 P at 2.367"}, "neighbours_ang": "4 P at 2.460", "move_off_the_site_ang": 0.0, "bader_charge_e": 1.6, "gap_on_a_mesh_that_misses_the_band_edges_eV": 1.8}}, {"height_ang": 5.13, "segregation_energy_eV": {"r2SCAN": 0.003}, "r2SCAN": {"without_the_guest": {"stacking": "cubic", "neighbours_ang": "4 P at 2.367"}, "neighbours_ang": "3 P at 2.459, 1 P at 2.464", "move_off_the_site_ang": 0.0, "bader_charge_e": 1.6, "gap_on_a_mesh_that_misses_the_band_edges_eV": 1.8}}, {"height_ang": -7.5, "segregation_energy_eV": {"r2SCAN": 0.003}, "r2SCAN": {"without_the_guest": {"stacking": "cubic", "neighbours_ang": "4 P at 2.367"}, "neighbours_ang": "4 P at 2.461", "move_off_the_site_ang": 0.0, "bader_charge_e": 1.6, "gap_on_a_mesh_that_misses_the_band_edges_eV": 1.82}}, {"height_ang": 8.29, "role": "the reference", "stands_at_eV": 0.0, "r2SCAN": {"without_the_guest": {"stacking": "cubic", "neighbours_ang": "4 P at 2.367"}, "neighbours_ang": "4 P at 2.461", "move_off_the_site_ang": 0.01, "bader_charge_e": 1.6, "gap_on_a_mesh_that_misses_the_band_edges_eV": 1.82}}], "clean_fault_r2SCAN": {"energy_mJ_per_m2": 20.4, "expansion_along_the_normal_ang": 0.013, "volume_for_each_site_ang3": 20.43}, "perfect_crystal_r2SCAN": {"space_group": "F-43m (216)", "unstrained_cell_to_which_the_indices_refer": {"a_ang": 5.466, "b_ang": 5.466, "c_ang": 5.466, "alpha": 90.0, "beta": 90.0, "gamma": 90.0}, "bulk_modulus_at_fixed_shape_and_sites_GPa": 91, "unstrained_gap_on_its_own_denser_mesh_eV": 1.9}, "structures_r2SCAN": {"about": "The atoms are those nearest the guest, in Å from it, with z along the fault's normal.", "cell_ang": [[11.596, -6.695, 0.0], [0.0, 13.39, 0.0], [0.0, 0.0, 37.899]], "at_a_height_of_-1.19_ang": ["Mg 0.000 0.000 0.000", "P 0.000 -2.316 -0.842", "P 2.006 1.160 -0.841", "P -2.006 1.159 -0.842", "P 0.000 0.001 2.472", "Ga -1.915 -3.371 -0.034", "Ga 1.915 -3.370 -0.034", "Ga 3.877 0.030 -0.034", "Ga -3.878 0.029 -0.034", "Ga -1.962 3.345 -0.034", "Ga 1.923 1.112 3.180", "Ga 1.962 3.346 -0.034", "Ga 0.000 -2.220 3.181", "Ga -1.925 1.111 3.181", "Ga 0.000 -2.261 -3.170", "Ga 1.958 1.132 -3.169", "Ga -1.959 1.132 -3.169"], "at_the_reference": ["Mg 0.000 0.000 0.000", "P 2.006 1.159 -0.827", "P 0.000 -2.317 -0.826", "P -2.007 1.159 -0.827", "P 0.000 -0.002 2.464", "Ga 0.000 2.217 3.173", "Ga 1.922 -1.112 3.174", "Ga -1.923 -1.112 3.174", "Ga -3.876 0.024 -0.024", "Ga -1.959 3.345 -0.024", "Ga 1.959 3.345 -0.025", "Ga 3.877 0.024 -0.025", "Ga -1.917 -3.370 -0.024", "Ga 1.917 -3.370 -0.024", "Ga 0.001 -2.260 -3.155", "Ga -1.958 1.133 -3.155", "Ga 1.959 1.133 -3.156"]}, "run_times": ["r²SCAN relaxation of the perfect crystal, in VASP (2 atoms): 101 s on 16 vCPUs (AMD EPYC).", "r²SCAN relaxation of a fault, with single points of it and of the perfect crystal, in VASP, 2 runs (24 to 44 atoms): 534 to 1,458 s each on 32 vCPUs (AMD EPYC).", "a search of a guest's sites and forms on the learned potential PET-MAD (288 atoms): 159 s on 16 vCPUs (AMD EPYC).", "r²SCAN runs of the wide cell without a guest, in VASP, 2 runs (288 atoms): 1,461 to 5,786 s each on 32 vCPUs (AMD EPYC).", "r²SCAN relaxation and single point of a guest at one site, in VASP, 6 runs (288 atoms): 2,923 to 13,448 s each on 32 vCPUs (AMD EPYC, Intel Xeon).", "HSE06 single points on r²SCAN's structures, in VASP, 3 runs (288 atoms): 5,236 to 6,210 s each on 32 vCPUs (AMD EPYC).", "PBEsol search for the perfect crystal's volume, in VASP (2 atoms): 11 s on 16 vCPUs (AMD EPYC).", "PBEsol single points on r²SCAN's structures, in VASP, 3 runs (288 atoms): 567 to 676 s each on 32 vCPUs (AMD EPYC, Intel Xeon)."]}